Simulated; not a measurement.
{"reaction": "PtF5I + HI → PtF4I2 + HF", "what": "Protolysis in the gas: the I of HI takes the place of F on Pt, and that leaves with its H.", "about": "One reaction of two uncharged molecules in the gas. The first is a precursor for atomic layer or chemical vapour deposition, a fragment of one or the product of its earlier exchanges, and the other a co-reactant, etchant, by-product or radical that it may meet. Such reactions run where doses overlap, and are only analogues of those on a surface. The reaction was listed by rule, so the same pair may react faster in another way, and its molecules may never have been made. Each is taken as a monomer, though some, such as BH3 and many of Al's, dimerise. Formulas show which atoms are joined, and no multiple bonds.", "method": {"program": "PySCF 2.15.1, in Gaussian basis sets with density fitting. Elements beyond Kr have scalar-relativistic core potentials, and lighter ones no relativity.", "search": "The learned potential OrbMol-v2 searched each molecule's shapes, conformers and spins. It sought the path from random guesses with the bonds half made, and by drawing the free molecules together, and followed each saddle down on both sides. Isomers of one complex are taken to interconvert freely.", "structures": "The lowest few forms of each molecule and the lowest path's saddles were relaxed in ωB97X-D3(BJ), in def2-TZVP with def2-SVP on C and H. So were that path's intermediates, and the reactants' complex and the deepest one where the potential binds them by over 34 kJ/mol, in one whole spin. That functional also gave the harmonic vibrations (by finite differences), the dipoles, the Mayer bond orders and the Hirshfeld charges, whose free atoms are spherical, spin-restricted Hartree–Fock ones.", "energies": "Single points on those structures in def2-TZVPD, with no counterpoise correction. ωB97M-V is the main method, and each molecule has the spin that is lowest in it. Open shells are unrestricted, and so is a singlet saddle, pair's complex or molecule with a partly filled d shell, where ωB97X-D3(BJ) finds that lower. Those states were tested for stability only in that functional, from which the others start. The d⁰ molecules of Cr, Ru and Os were tested too, unless a doubt says otherwise, but are taken as open shells only where all four functionals prefer that by 8 kJ/mol or more, since exact exchange favours it. Other singlet molecules are restricted and untested. r²SCAN has no exact exchange, and usually puts barriers too low. Spin–orbit coupling is left out, but for the levels of free O, OH and halogen atoms, which are from separate first-order PBE0 runs in our DFT code.", "CCSD(T)": "On restricted Hartree–Fock orbitals with a frozen core, in def2-TZVPP, plus MP2's change on going to def2-QZVPP. It isn't extrapolated to a complete basis. Transition metals' outer s and p shells, and the d shells of Ga to Br and In to I, are correlated in these valence bases with no counterpoise correction, which overbinds their saddles and complexes (by up to 26 kJ/mol, or 39%, in a few tests in MP2).", "thermal_terms": "Ideal gases at 1 bar, of rigid rotors with unscaled harmonic vibrations, each in one conformer. The entropy of modes under about 100 cm⁻¹ is damped by Grimme's formula. All the methods share these terms.", "rates": "Transition-state theory from the free reactants over each saddle, with Eckart's tunnelling. That is in series with their meeting, as hard spheres 5 Å across, and with the products' parting, by detailed balance with such a meeting (or for a single product, with its falling apart at kT/h). They're forward rates, in the limit of high pressure, with any complex in a steady state. An error of 10 kJ/mol changes one eightfold at 300 °C. The shared entropies' error can be tenfold too, and isn't in the spread."}, "known_errors": ["Against measurements on small molecules, ωB97M-V missed three of our five marks. Its reaction enthalpies are off by 7 kJ/mol on average (8%) in 27 cases with no transition metal, which passed, and by 20 (24%) in 14 with one, which missed. Its 16 rates of abstraction are off threefold on average, which passed. Its 12 other rates are off twentyfold, and their changes between like cases by 106%, which missed. The worst are its only two of transition metals: Ti(NMe2)4 with NH3 is ten million times too slow, for no known reason, and Fe(CO)4 with H2, which changes spin, 20,000 times too fast. Its 20 activation energies are off by 7 kJ/mol (42%), which missed. In that order CCSD(T), which lacks that Ti case, is off by 6%, 16%, elevenfold, eightfold and 21%. Four more cases have no calculated rate. Nearly all the rates are of silanes and germanes, and none is of Mo, W, Ru, Rh or Ir, nor of an exchange between centres, a silylation, an addition to an oxo or a transfer of O.", "In 47 random cases with a rate, most of them small, a separate search from other random starts gave one over ten times higher in 1 (2%), by 300,000 times, and over ten times lower in 2.", "DFT refines only the potential's lowest saddle for a stage, unless that fails. "], "molecules": {"PtF5I": {"spin": "triplet", "other_spins_over_it_kJ_mol": {"singlet, as one determinant that mixes spins (⟨S²⟩ is 1.01 in ωB97M-V), so the pure spin's gap can be twice this": {"ωB97M-V": 0.8, "PW6B95-D3(BJ)": 1.6, "PBE0-D3(BJ)": 1.9, "r²SCAN-D4": 5.8}}, "reacting_bonds": ["Pt–F 1.87 Å, order 0.84"], "charges_e": ["Pt +0.81"], "dipole_D": 7.63, "symmetry_number": 4}, "HI": {"spin": "singlet", "reacting_bonds": ["H–I 1.61 Å, order 0.99"], "dipole_D": 0.51, "symmetry_number": 1}, "PtF4I2": {"spin": "triplet", "other_spins_over_it_kJ_mol": {"singlet, as one determinant that mixes spins (⟨S²⟩ is 1.01 in ωB97M-V), so the pure spin's gap can be twice this": {"ωB97M-V": 16.3, "PBE0-D3(BJ)": 5.8, "r²SCAN-D4": 17.0}}, "reacting_bonds": ["Pt–I 2.54 Å, order 0.66"], "charges_e": ["Pt +0.54"], "dipole_D": 0.01, "symmetry_number": 8}, "HF": {"spin": "singlet", "reacting_bonds": ["H–F 0.93 Å, order 0.97"], "dipole_D": 1.9, "symmetry_number": 1}}, "reaction_enthalpy_at_298_K_kJ_mol": {"ωB97M-V": -162.9, "PW6B95-D3(BJ)": -151.0, "PBE0-D3(BJ)": -140.9, "r²SCAN-D4": -129.6, "CCSD(T)": -163.5, "range": "33.9 kJ/mol, 23% of their mean size", "signs": "agree"}, "of_which_zero_point_kJ_mol": 2.8, "reaction_entropy_at_298_K_J_mol_K": 1.4, "ωB97M-V_reaction_free_energy_at_1_bar_kJ_mol": {"100 °C": -162.9, "200 °C": -162.3, "300 °C": -161.6, "400 °C": -160.8}, "paths": [{"whole_spin": "triplet", "tries": 192, "path": "The lowest found. A lower one may exist.", "stages": [{"no_saddle_in_DFT": "On the potential the free reactants can fall together into an intermediate that of the reacting bonds has only the old Pt–F and the new H–F with no barrier. ωB97X-D3(BJ) single points at 18 places on that approach, from +6 to -148 kJ/mol over those molecules in their lowest spins, rise by 7 kJ/mol, so there may be a barrier of up to about that, but a search from their top found no saddle of this reaction."}, {"saddle_between": "an intermediate that of the reacting bonds has only the old Pt–F and the new H–F and the products' complex, by descents in DFT", "imaginary_mode_cm-1": "87i", "enthalpy_over_the_free_reactants_at_298_K_kJ_mol": {"ωB97M-V": -161.8, "PW6B95-D3(BJ)": -157.2, "PBE0-D3(BJ)": -139.1, "r²SCAN-D4": -102.9, "range": "58.9 kJ/mol, 42% of their mean size", "signs": "agree"}, "of_which_zero_point_kJ_mol": 10.8, "entropy_at_298_K_J_mol_K": -128.5, "parting": ["Pt–F 3.26 Å, order 0.04", "H–I 3.19 Å, order 0.00"], "forming": ["Pt–I 2.87 Å, order 0.16", "H–F 0.97 Å, order 0.83"], "other_bonds_between_the_two": ["F–I 2.38 Å, order 0.38", "F–H 1.53 Å, order 0.14", "F–I 2.76 Å, order 0.16"], "charge_on_the_first_reactants_atoms_e": -0.65, "spin_on_them": 0.43, "structure_Å": "Pt 0.00 0.00 0.00; F 1.90 -1.23 -2.35; F 0.43 -1.97 0.08; F 1.85 0.38 -0.46; F -1.85 -0.55 0.20; F -0.47 1.81 -0.27; I 0.42 0.38 2.44; I -0.81 -1.94 -1.95; H 2.06 -0.59 -1.63"}], "lowest_complexes_found": [{"what": "the products' complex", "enthalpy_over_the_free_reactants_at_298_K_kJ_mol": {"ωB97M-V": -234.9, "PW6B95-D3(BJ)": -219.6, "PBE0-D3(BJ)": -213.0, "r²SCAN-D4": -177.7, "range": "57.2 kJ/mol, 27% of their mean size", "signs": "agree"}, "entropy_at_298_K_J_mol_K": -123.1, "parting": ["Pt–F 3.37 Å, order 0.03", "H–I 2.82 Å, order 0.00"], "forming": ["Pt–I 2.55 Å, order 0.68", "H–F 1.00 Å, order 0.77"], "other_bonds_between_the_two": ["F–H 1.39 Å, order 0.20", "F–I 2.59 Å, order 0.21", "I–I 5.11 Å, order 0.18"], "charge_on_the_first_reactants_atoms_e": -0.48, "spin_on_them": 1.14}, {"what": "an intermediate that of the reacting bonds has only the old Pt–F and the new H–F", "enthalpy_over_the_free_reactants_at_298_K_kJ_mol": {"ωB97M-V": -213.3, "PW6B95-D3(BJ)": -197.7, "PBE0-D3(BJ)": -179.2, "r²SCAN-D4": -134.4, "range": "78.9 kJ/mol, 44% of their mean size", "signs": "agree"}, "entropy_at_298_K_J_mol_K": -119.3, "parting": ["Pt–F 2.34 Å, order 0.17", "H–I 5.12 Å, order 0.00"], "forming": ["Pt–I 3.43 Å, order 0.00", "H–F 0.96 Å, order 0.87"], "other_bonds_between_the_two": ["F–I 2.42 Å, order 0.32", "F–I 2.44 Å, order 0.30"], "charge_on_the_first_reactants_atoms_e": -0.6, "spin_on_them": 0.41}, {"what": "the reactants' complex", "enthalpy_over_the_free_reactants_at_298_K_kJ_mol": {"ωB97M-V": -70.4, "PW6B95-D3(BJ)": -62.6, "PBE0-D3(BJ)": -50.4, "r²SCAN-D4": -36.7, "range": "33.7 kJ/mol, 61% of their mean size", "signs": "agree"}, "entropy_at_298_K_J_mol_K": -120.5, "parting": ["Pt–F 2.00 Å, order 0.44", "H–I 1.62 Å, order 0.96"], "forming": ["Pt–I 3.45 Å, order 0.00", "H–F 2.64 Å, order 0.00"], "other_bonds_between_the_two": ["F–I 2.57 Å, order 0.16", "F–I 2.40 Å, order 0.33"], "charge_on_the_first_reactants_atoms_e": -0.49, "spin_on_them": 1.27}]}], "rates": {"°C": [100, 200, 300, 400], "log10_rate_constant_cm3_per_molecule_and_s": {"ωB97M-V": [-9.7, -9.6, -9.6, -9.5], "PW6B95-D3(BJ)": [-9.7, -9.6, -9.6, -9.5], "PBE0-D3(BJ)": [-9.7, -9.6, -9.6, -9.5], "r²SCAN-D4": [-9.7, -9.6, -9.6, -9.5], "range": [0.0, 0.0, 0.0, 0.0]}, "ωB97M-V_log10_chance_per_collision": [0.0, 0.0, 0.0, 0.0], "ωB97M-V_limited_at_300_°C_by": "the reactants' meeting, so this is only a ceiling, and the need to line up can make the real rate far lower", "ωB97M-V_tunnelling_factor_at_the_highest_saddle": [1.0, 1.0, 1.0, 1.0]}, "doubts": ["An open 5d shell has strong spin–orbit coupling, which is left out, and can move these energies by tens of kJ/mol.", "Some of these results are doubtful; see the notes after them."], "notes_on_the_results": {"doubts": ["DFT didn't confirm the potential's lowest saddle for a stage of the triplet path, so the one given is from its next, which was up to 39 kJ/mol higher.", "A stage of the triplet path has no saddle in DFT, and its rate takes that stage to be no bottleneck.", "Its highest saddle lies below the free reactants in electronic energy, where transition-state theory overstates the rate."]}, "run_times": ["search over shapes, conformers and spins, with the learned potential OrbMol-v2, 4 runs (2 to 7 atoms): 7 to 29 s each on 4 vCPUs (AMD EPYC, Intel Xeon).", "ωB97X-D3(BJ) relaxations and vibrations, and single points in four functionals, in PySCF, 2 runs (7 atoms): 4,790 to 14,318 s each on 16 vCPUs (AMD EPYC).", "ωB97X-D3(BJ) relaxations and vibrations, and single points in four functionals, in PySCF, 2 runs (2 atoms): 10 to 11 s each on 4 vCPUs (AMD EPYC).", "search for a reaction's path, with the learned potential OrbMol-v2, 2 runs (9 atoms): 132 to 308 s each on 16 vCPUs (AMD EPYC).", "ωB97X-D3(BJ) single points along a path, and a saddle search from its top, in PySCF (9 atoms): 9,308 s on 16 vCPUs (Intel Xeon).", "ωB97X-D3(BJ) saddle search and vibrations, and single points in four functionals, in PySCF (9 atoms): 17,827 s on 16 vCPUs (AMD EPYC).", "ωB97X-D3(BJ) relaxation of a complex, its vibrations, and single points in four functionals, in PySCF, 3 runs (9 atoms): 979 to 2,310 s each on 16 vCPUs (AMD EPYC, Intel Xeon).", "CCSD(T) in a triple-zeta basis, and MP2 in that and a quadruple-zeta one, in PySCF, 2 runs (7 atoms): 4,705 to 11,992 s each on 32 vCPUs (AMD EPYC).", "CCSD(T) in a triple-zeta basis, and MP2 in that and a quadruple-zeta one, in PySCF, 2 runs (2 atoms): 4 to 5 s each on 4 vCPUs (AMD EPYC)."]}